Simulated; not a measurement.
{"formula": "Ca3NiGa3Si2", "space_group": "P-62m", "property": "Bader charges", "method": {"name": "r²SCAN, with Bader's analysis of the density", "program": "our DFT code", "known_error": "In our tests on over 100 crystals, our DFT code's and VASP's mean charges of an element differed by 0.01 e in the median, and by about 0.3 e at most, in perchlorates, where our DFT code's match a calculation with all the electrons."}, "notes": ["A Bader charge is not an oxidation state: in a salt it's usually smaller, and in an alloy it also counts how the atoms share the space.", "Our own script averages the atoms' charges, and gives any maximum of the density on a bond between two like atoms of a non-metal or metalloid to those atoms.", "Electrons between the atoms, as in an electride, count as an atom's unless the density has a maximum there."], "values": {"mean_charges_e": {"Ca": 1.32, "Ni": -0.74, "Ga": -0.21, "Si": -1.29}, "mean_basin_volumes_Å3": {"Ca": 13.2, "Ni": 18.8, "Ga": 20.1, "Si": 27.2}}, "structure": {"cell": {"a": 6.829, "c": 4.283}, "sites": [["Ca", "3f", 0.414, 0, 0], ["Ni", "1a", 0, 0, 0], ["Ga", "3g", 0.7661, 0, 0.5], ["Si", "2d", "1/3", "2/3", 0.5]], "relaxed_in": "r²SCAN", "starting_structure": "a guess, made by putting other elements into a known structure and scaling its cell"}, "ground_state": {"method": "r²SCAN", "program": "our DFT code", "energy_above_hull_meV_per_atom": 138, "magnetic_order": "none"}, "run_times": {"this_property": ["Our DFT code, r²SCAN single point with Bader charges (9 atoms, 768 k-points): 27 s on 4 vCPUs (AMD EPYC)."]}}